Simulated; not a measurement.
{"series": "Paramagnetic pairs with Zr on a site of Y in bixbyite Y₂O₃, at the charge -1", "what_changes": "its partner (a small v is a vacancy)", "about": "These values are gathered from the members' own records, and the series may have further members that aren't given here. A pair of members is compared in the methods that have both. The methods disagree on it if two put it in opposite orders, each by more than any stated margin, and it's otherwise too close to tell if one is within that margin. Signs are counted likewise. A percentage is null where the mean size is within the margin. Agreement between methods doesn't show that they're right.", "quantities": [{"quantity": "the principal hyperfine coupling of ¹⁷O, for the shell and along the axis where it's largest in HSE06, in MHz", "methods_and_checks": ["These are calculated by DFT in VASP, in HSE06, a dielectric-dependent PBE0, r²SCAN and PBEsol, all at HSE06's static structure, with no spin–orbit coupling. Even in the hybrids, a small isotropic part can be off by tens of per cent or more for that reason, as each record's tests on radicals show. Each cell has one k-point. For the same spin density a coupling goes as 1/S. Against measured couplings, HSE06's median error in size was 7% for nuclei other than transition-metal guests' own, which passed our check, and 39% for those, which missed it: d³ and d⁵ ions were too small, and the d⁷ and d⁸ ions of Co, Ni and Cu too large."], "members": [{"member": "Ca_Y, S = 1/2", "note": "on site 1 of Y's 2 kinds (6 O at a mean 2.28 Å in the crystal) and site 2 of Y's 2 kinds (6 O at a mean 2.28 Å in the crystal); a small coupling of Zr is rough", "HSE06": -23.5, "DD-PBE0": -24.3, "r²SCAN": -27.6, "PBEsol": -19.3}, {"member": "F_O, S = 1/2", "note": "on site 2 of Y's 2 kinds (6 O at a mean 2.28 Å in the crystal); a small coupling of Zr is rough", "HSE06": -24.7, "DD-PBE0": -25.4, "r²SCAN": -27.6, "PBEsol": -21.0}, {"member": "Ge_Y, S = 1/2", "note": "on site 1 of Y's 2 kinds (6 O at a mean 2.28 Å in the crystal) and site 2 of Y's 2 kinds (6 O at a mean 2.28 Å in the crystal); a small coupling of Zr is rough", "HSE06": -18.7, "DD-PBE0": -19.1, "r²SCAN": -25.9, "PBEsol": -15.1}, {"member": "H_i, S = 1/2", "note": "on site 1 of Y's 2 kinds (6 O at a mean 2.28 Å in the crystal); a small coupling of Zr is rough; the PAW file's error in its metal's a is large", "HSE06": -16.0, "DD-PBE0": -16.5, "r²SCAN": -20.0, "PBEsol": -14.3}, {"member": "Hf_Y, S = 1/2", "note": "on site 1 of Y's 2 kinds (6 O at a mean 2.28 Å in the crystal) and site 2 of Y's 2 kinds (6 O at a mean 2.28 Å in the crystal); a small coupling of Zr is rough", "HSE06": -24.9, "DD-PBE0": -25.6, "r²SCAN": -27.6, "PBEsol": -20.4}, {"member": "Si_Y, S = 1/2", "note": "on site 1 of Y's 2 kinds (6 O at a mean 2.28 Å in the crystal) and site 2 of Y's 2 kinds (6 O at a mean 2.28 Å in the crystal); a small coupling of Zr is rough", "HSE06": -30.5, "DD-PBE0": -30.9, "r²SCAN": -37.9, "PBEsol": -24.7}, {"member": "Zr_Y, S = 1/2", "note": "on site 1 of Y's 2 kinds (6 O at a mean 2.28 Å in the crystal) and site 2 of Y's 2 kinds (6 O at a mean 2.28 Å in the crystal); a small coupling of Zr is rough; the PAW file's error in its metal's a is large", "HSE06": -14.3, "DD-PBE0": -14.7, "r²SCAN": -17.0, "PBEsol": -13.1}, {"member": "v_Y, S = 1/2", "note": "on site 1 of Y's 2 kinds (6 O at a mean 2.28 Å in the crystal) and site 2 of Y's 2 kinds (6 O at a mean 2.28 Å in the crystal); a small coupling of Zr is rough; never the lowest charge", "HSE06": -293.0, "DD-PBE0": -297.0, "r²SCAN": -314.0, "PBEsol": -194.0}], "agreement": {"margin": 1.0, "all methods": {"on_each_member's_sign": {"agree": 8, "disagree": 0}, "on_each_pair's_order": {"agree": 24, "disagree": 0, "too_close_to_tell": 4}}, "DD-PBE0 against HSE06": {"on_each_member's_sign": {"agree": 8, "disagree": 0}, "on_each_pair's_order": {"agree": 27, "disagree": 0, "too_close_to_tell": 1}, "mean_difference": -0.988, "mean_absolute_difference_as_percent_of_the_mean_size": 1.8, "mean_absolute_difference_in_changes_between_members_as_percent_of_their_mean_size": 1.4}, "r²SCAN against HSE06": {"on_each_member's_sign": {"agree": 8, "disagree": 0}, "on_each_pair's_order": {"agree": 25, "disagree": 0, "too_close_to_tell": 3}, "mean_difference": -6.5, "mean_absolute_difference_as_percent_of_the_mean_size": 11.7, "mean_absolute_difference_in_changes_between_members_as_percent_of_their_mean_size": 8.1}, "PBEsol against HSE06": {"on_each_member's_sign": {"agree": 8, "disagree": 0}, "on_each_pair's_order": {"agree": 26, "disagree": 0, "too_close_to_tell": 2}, "mean_difference": 15.5, "mean_absolute_difference_as_percent_of_the_mean_size": 27.8, "mean_absolute_difference_in_changes_between_members_as_percent_of_their_mean_size": 34.7}}}, {"quantity": "the principal hyperfine coupling of ⁸⁹Y, for the shell and along the axis where it's largest in HSE06, in MHz", "methods_and_checks": ["These are calculated by DFT in VASP, in HSE06, a dielectric-dependent PBE0, r²SCAN and PBEsol, all at HSE06's static structure, with no spin–orbit coupling. Even in the hybrids, a small isotropic part can be off by tens of per cent or more for that reason, as each record's tests on radicals show. Each cell has one k-point. For the same spin density a coupling goes as 1/S. Against measured couplings, HSE06's median error in size was 7% for nuclei other than transition-metal guests' own, which passed our check, and 39% for those, which missed it: d³ and d⁵ ions were too small, and the d⁷ and d⁸ ions of Co, Ni and Cu too large."], "members": [{"member": "Ca_Y, S = 1/2", "note": "on site 1 of Y's 2 kinds (6 O at a mean 2.28 Å in the crystal) and site 2 of Y's 2 kinds (6 O at a mean 2.28 Å in the crystal); a small coupling of Zr is rough", "HSE06": -20.5, "DD-PBE0": -20.5, "r²SCAN": -18.4, "PBEsol": -26.3}, {"member": "F_O, S = 1/2", "note": "on site 2 of Y's 2 kinds (6 O at a mean 2.28 Å in the crystal); a small coupling of Zr is rough", "HSE06": -58.9, "DD-PBE0": -59.3, "r²SCAN": -55.7, "PBEsol": -60.2}, {"member": "Ge_Y, S = 1/2", "note": "on site 1 of Y's 2 kinds (6 O at a mean 2.28 Å in the crystal) and site 2 of Y's 2 kinds (6 O at a mean 2.28 Å in the crystal); a small coupling of Zr is rough", "HSE06": -12.6, "DD-PBE0": -12.7, "r²SCAN": -12.0, "PBEsol": -13.2}, {"member": "H_i, S = 1/2", "note": "on site 1 of Y's 2 kinds (6 O at a mean 2.28 Å in the crystal); a small coupling of Zr is rough; the PAW file's error in its metal's a is large", "HSE06": -6.28, "DD-PBE0": -6.28, "r²SCAN": -5.04, "PBEsol": -9.72}, {"member": "Hf_Y, S = 1/2", "note": "on site 1 of Y's 2 kinds (6 O at a mean 2.28 Å in the crystal) and site 2 of Y's 2 kinds (6 O at a mean 2.28 Å in the crystal); a small coupling of Zr is rough", "HSE06": -41.5, "DD-PBE0": -41.6, "r²SCAN": -38.8, "PBEsol": -43.9}, {"member": "Si_Y, S = 1/2", "note": "on site 1 of Y's 2 kinds (6 O at a mean 2.28 Å in the crystal) and site 2 of Y's 2 kinds (6 O at a mean 2.28 Å in the crystal); a small coupling of Zr is rough", "HSE06": -10.5, "DD-PBE0": -10.7, "r²SCAN": -9.3, "PBEsol": -10.8}, {"member": "Zr_Y, S = 1/2", "note": "on site 1 of Y's 2 kinds (6 O at a mean 2.28 Å in the crystal) and site 2 of Y's 2 kinds (6 O at a mean 2.28 Å in the crystal); a small coupling of Zr is rough; the PAW file's error in its metal's a is large", "HSE06": -5.46, "DD-PBE0": -5.47, "r²SCAN": -4.19, "PBEsol": -8.23}, {"member": "v_Y, S = 1/2", "note": "on site 1 of Y's 2 kinds (6 O at a mean 2.28 Å in the crystal) and site 2 of Y's 2 kinds (6 O at a mean 2.28 Å in the crystal); a small coupling of Zr is rough; never the lowest charge", "HSE06": 7.92, "DD-PBE0": 7.98, "r²SCAN": 8.03, "PBEsol": 6.68}], "agreement": {"margin": 1.0, "all methods": {"on_each_member's_sign": {"agree": 8, "disagree": 0}, "on_each_pair's_order": {"agree": 27, "disagree": 0, "too_close_to_tell": 1}}, "DD-PBE0 against HSE06": {"on_each_member's_sign": {"agree": 8, "disagree": 0}, "on_each_pair's_order": {"agree": 27, "disagree": 0, "too_close_to_tell": 1}, "mean_difference": -0.0937, "mean_absolute_difference_as_percent_of_the_mean_size": 0.5, "mean_absolute_difference_in_changes_between_members_as_percent_of_their_mean_size": 0.7}, "r²SCAN against HSE06": {"on_each_member's_sign": {"agree": 8, "disagree": 0}, "on_each_pair's_order": {"agree": 27, "disagree": 0, "too_close_to_tell": 1}, "mean_difference": 1.55, "mean_absolute_difference_as_percent_of_the_mean_size": 7.6, "mean_absolute_difference_in_changes_between_members_as_percent_of_their_mean_size": 5.0}, "PBEsol against HSE06": {"on_each_member's_sign": {"agree": 8, "disagree": 0}, "on_each_pair's_order": {"agree": 27, "disagree": 0, "too_close_to_tell": 1}, "mean_difference": -2.23, "mean_absolute_difference_as_percent_of_the_mean_size": 10.9, "mean_absolute_difference_in_changes_between_members_as_percent_of_their_mean_size": 8.4}}}]}